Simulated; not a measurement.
{"formula": "TaMo9", "space_group": "P2_1/m", "property": "orbital make-up of the electronic states", "method": {"name": "r²SCAN, with Löwdin's projections of the states", "program": "our DFT code", "known_error": "In our tests on 61 crystals, our DFT code and VASP agreed within 0.05 eV on a centre and 1 point on a share nine times in ten, but another choice of orbitals often changes a share by 10 to 60% of itself, and typically moves a centre by 0.1 eV, or by 0.3 for an early metal's d and 0.7 for a metal's p."}, "notes": ["Our DFT code projects the states on free atoms' orbitals, made orthogonal by Löwdin's method, and our own script averages over energy, so counts and shares are approximate.", "A shell's centre is the mean energy of the middle 80% of its filled states, over all its element's atoms, and its marks are the means around their 10% and 90% points. Its count includes its share of the bonds, so a formally empty shell has one too.", "Energies are from the Fermi level, and states are counted down to −17 eV. A shell may have gaps between its marks, so its centre is a mean and needn't be a level. Weight in a distant band can pull a mark far out, and the centre too.", "Densities of states are of both spins, and are converged to about 5%, except beside narrow peaks and in dips. Those at the Fermi level are averaged over about 0.1 eV, so beside a steep edge they take in its tail.", "The rest of the states lies in shells that aren't named, such as most elements' outer s, or in no orbital, as between the atoms. Most metals' empty p shells aren't projected on, so their neighbours' counts and shares take in part of that weight.", "These states are calculated without spin–orbit coupling, which would split Ta 5d."], "structure": {"cell": {"a": 7.757, "b": 4.471, "c": 9.495, "beta": 105.81}, "sites": [["Ta", "2e", 0.0499, 0.25, 0.3996], ["Mo", "2e", 0.1538, 0.25, 0.7045], ["Mo", "2e", 0.251, 0.25, 0.9996], ["Mo", "2e", 0.3511, 0.25, 0.2973], ["Mo", "2e", 0.4506, 0.25, 0.6002], ["Mo", "2e", 0.551, 0.25, 0.9012], ["Mo", "2e", 0.6488, 0.25, 0.1994], ["Mo", "2e", 0.7445, 0.25, 0.4995], ["Mo", "2e", 0.8497, 0.25, 0.8016], ["Mo", "2e", 0.9495, 0.25, 0.0971]], "relaxed_in": "r²SCAN", "starting_structure": "a guess, made by putting other elements into another crystal's structure, and relaxing or resizing it with learned potentials"}, "values": {"filled_shells": {"Ta 5d": {"electrons_per_atom": 3.9, "centre_eV": -2.62, "lower_mark_eV": -4.6, "upper_mark_eV": -0.9}, "Mo 4d": {"electrons_per_atom": 5.2, "centre_eV": -2.85, "lower_mark_eV": -4.7, "upper_mark_eV": -1.1}}, "states_at_the_fermi_level_per_eV_per_atom": 0.53, "mean_states_per_eV_per_atom_in_ranges_from_the_fermi_level": {"−1.5 to 0 eV": 0.7, "−0.3 to 0 eV": 0.5, "0 to 0.3 eV": 0.54, "0 to 1.5 eV": 0.85}, "shares_at_the_fermi_level_percent": {"Mo 4d": 79, "Ta 5d": 6, "the rest": 14}, "states_at_the_fermi_level_per_eV_per_atom_of_its_element": {"Ta 5d": 0.34, "Mo 4d": 0.47}}, "ground_state": {"method": "r²SCAN", "program": "our DFT code", "energy_above_hull_meV_per_atom": 3, "magnetic_order": "none"}, "notes_on_the_results": {"notes": ["Within 1.5 eV of the Fermi level the density of states, per eV and atom and averaged over about 0.1 eV, is highest (1.49) at the lower end of that range. Within 1.5 eV of the Fermi level it is lowest (0.42) at −0.40 eV."]}, "run_times": {"this_property": ["Our DFT code, r²SCAN single point with density of states (20 atoms, 160 k-points, 1,080-point k-mesh for the density of states): 89 s on 16 vCPUs (AMD EPYC)."]}}